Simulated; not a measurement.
{"subject": "Segregation of C to the Σ17 (410)[001] symmetric tilt boundary of Cu (fcc)", "series": ["Guests at the Σ17 (410)[001] symmetric tilt boundary of Cu (fcc), in which the guest changes", "C at the grain boundaries of Cu (fcc), in which the boundary changes", "C at the Σ17 (410)[001] symmetric tilt boundary of fcc metals, in which the host changes"], "method": "Plane-wave PAW r²SCAN, at a cutoff of 450 eV, with no spin–orbit coupling, zero-point energy or entropy. The periodic cell has 162 sites and one guest for every 0.79 nm² of the boundary, 9.1 Å from its images. Its size is fixed, and its second boundary, whose atoms are held, is 12.0 Å away. The learned potential PET-MAD proposed forms at the boundary from 64 starts. r²SCAN relaxed 6 of those forms, mostly the likeliest to be lowest. The perfect crystal, in a cell of 108 sites, was searched likewise. The starts had the guest both on sites and in holes, and an atom that it replaces goes to the perfect crystal. A guest beside a vacancy wasn't tried, and a large one may lie lower there. Relaxations ran to 0.015 eV/Å, looser than the program's default, on 4 k-points with a Gaussian smearing of 0.25 eV. Each energy is a single point on 32 k-points, at a smearing of 0.15 eV, with a search for lower electronic states, extrapolated to no smearing. In those the program solves a few k-points and interpolates to the rest, which isn't its default, and the search's trials take a coarser mesh. The other cells' meshes are about as dense. The other methods are such single points on r²SCAN's lowest structures, scaled to their own volume of Cu: PBEsol (390 eV, lengths × 0.9964) and RPBE (390 eV, lengths × 1.0269). Neighbours are an element's atoms up to 1.25 times as far as its nearest. A segregation energy is a form's energy less that of the guest's lowest form in the perfect crystal, so a negative one means that the boundary binds it. Whether the guest would dissolve or precipitate isn't tested.", "known_errors": "In our tests on 14 cases in metals, twice the area moved the lowest segregation energy by 0.04 eV on average (6% of the mean size, and at most 0.20 eV), and the change in the work of separation by 0.05 eV on average (5% of the mean size, and at most 0.39 eV). Harder searches on other potentials found a form over 0.05 eV lower, in the bulk or at the boundary, in none of 40 random cases, and on the faces in 1 of 40.", "lab_check": "This sort missed its lab check, of segregation energies in metals. Differences between guests' enthalpies in one metal were off by 0.43 eV, or 139% of their measured size. The median of three of our higher-energy boundaries stood for a polycrystal. Ours is the lowest site's energy at 0 K, while a measurement is made hot, and averages over many sites.", "clean_boundary": {"method": "r²SCAN", "crystal": "fcc", "sigma": 17, "disorientation_deg": 28.07, "energy_J_m2": 0.984, "excess_volume_A": 0.25, "work_of_separation_J_m2": 2.79, "roomiest_hole_radius_A": 2.03, "roomiest_hole_radius_in_the_bulk_A": 1.79, "repeat_in_coincidence_cells": 1, "found_by": "A search of 1,750 trials on interatomic potentials, ranked by the learned PET-MAD, varied the grains' slide, the boundary's number of atoms and its repeat, at the crystal's composition. r²SCAN relaxed the lowest candidates, and this is the lowest of those that ended soundly, or the simplest that ties with it."}, "in_the_perfect_crystal": [{"form": "interstitial", "r²SCAN": {"nearest_site_of_the_clean_cell_A": 1.79, "guest_to_neighbours_A": {"Cu": [1.9, 1.9, 1.91, 1.91, 1.91, 1.91]}, "guest_Voronoi_volume_A3": 6.9, "largest_move_of_the_host_A": 0.12, "guest_Bader_charge_e": -1.01}}, {"form": "off its site, with one Cu site left empty 1.6 Å away", "r²SCAN": {"site_without_the_guest": {"neighbours": "12 Cu at a mean 2.53 Å", "Voronoi_volume_A3": 11.4}, "guest_off_that_site_A": 1.55, "guest_to_neighbours_A": {"Cu": [1.89, 1.89, 1.89, 1.89, 2.04]}, "guest_Voronoi_volume_A3": 9.7, "largest_move_of_the_host_A": 0.09, "guest_Bader_charge_e": -0.89, "above_the_lowest_eV": 1.0}}], "at_the_boundary": [{"form": "interstitial, on the plane", "such_places_per_nm2": 3.79, "r²SCAN": {"nearest_site_of_the_clean_cell_A": 1.78, "guest_to_neighbours_A": {"Cu": [1.95, 1.96, 1.96, 1.96, 1.99, 2.17, 2.33]}, "guest_Voronoi_volume_A3": 7.7, "largest_move_of_the_host_A": 0.21, "guest_Bader_charge_e": -1.05, "segregation_energy_eV": -1.0}}, {"form": "interstitial, on the plane", "such_places_per_nm2": 3.79, "r²SCAN": {"nearest_site_of_the_clean_cell_A": 1.99, "guest_to_neighbours_A": {"Cu": [2.07, 2.08, 2.09, 2.11, 2.11, 2.12, 2.12, 2.5, 2.51]}, "guest_Voronoi_volume_A3": 8.1, "largest_move_of_the_host_A": 0.11, "guest_Bader_charge_e": -1.0, "segregation_energy_eV": -0.64}}, {"form": "interstitial, 1.5 Å from the plane", "such_places_per_nm2": 7.59, "r²SCAN": {"nearest_site_of_the_clean_cell_A": 1.49, "guest_to_neighbours_A": {"Cu": [1.93, 1.96, 2.03, 2.03, 2.14, 2.21, 2.24]}, "guest_Voronoi_volume_A3": 8.2, "largest_move_of_the_host_A": 0.45, "guest_Bader_charge_e": -0.99, "segregation_energy_eV": -0.61}}, {"form": "interstitial, on the plane", "such_places_per_nm2": 3.79, "r²SCAN": {"nearest_site_of_the_clean_cell_A": 1.71, "guest_to_neighbours_A": {"Cu": [1.92, 1.92, 1.93, 1.97, 1.97, 1.98]}, "guest_Voronoi_volume_A3": 7.6, "largest_move_of_the_host_A": 0.23, "guest_Bader_charge_e": -1.0, "segregation_energy_eV": -0.46}}, {"form": "interstitial, 1.7 Å from the plane", "such_places_per_nm2": 7.59, "r²SCAN": {"nearest_site_of_the_clean_cell_A": 1.66, "guest_to_neighbours_A": {"Cu": [1.92, 1.92, 1.93, 1.93, 1.93, 1.99]}, "guest_Voronoi_volume_A3": 7.2, "largest_move_of_the_host_A": 0.28, "guest_Bader_charge_e": -1.02, "segregation_energy_eV": -0.26}}, {"form": "in place of Cu, on the plane (the tightest site)", "such_places_per_nm2": 3.79, "r²SCAN": {"site_without_the_guest": {"neighbours": "10 Cu at a mean 2.42 Å", "Voronoi_volume_A3": 10.8}, "guest_off_that_site_A": 0.52, "guest_to_neighbours_A": {"Cu": [2.02, 2.02, 2.07, 2.07, 2.07, 2.07]}, "guest_Voronoi_volume_A3": 8.8, "largest_move_of_the_host_A": 0.31, "guest_Bader_charge_e": -0.94, "segregation_energy_eV": -0.22}}], "lowest_form": {"segregation_energy_eV": {"r²SCAN": -1.0, "PBEsol": -0.98, "RPBE": -0.75}, "agreement": "The methods agree on the sign. In r²SCAN, PBEsol and RPBE the boundary binds the guest. They span 0.25 eV, or 25% of the largest."}, "cohesion": {"method": "The cell is parted at the weakest cut that was found for the clean boundary (others may be as weak) by 13 Å of vacuum, with a dipole correction, and relaxed. The change in the work of separation is the guest's energy on the faces less that in its lowest form at the boundary (Rice and Wang's measure), so a positive one strengthens it and a negative one embrittles it. This is ideal brittle parting, with no plasticity, and it matters only as far as the guest gathers there. r²SCAN relaxed 3 of the potential's forms on the faces.", "lab_check": "This sort passed its lab check, of the sign of a guest's effect on cohesion in metals. Most of those measurements are loose, and the size of the change is unchecked.", "with_the_guest_in_its_lowest_form_on_or_just_under_either_face": {"form": "added, 0.4 Å beneath the outermost plane of a face, though open to the vacuum", "r²SCAN": {"guest_to_neighbours_A": {"Cu": [1.87, 1.88, 1.89, 1.89, 2.11]}, "largest_move_of_the_host_A": 0.15, "guest_Bader_charge_e": -0.93, "change_in_work_function_eV": 0.1, "segregation_energy_eV": -1.05}, "change_in_work_of_separation_eV_per_guest": {"r²SCAN": -0.05, "PBEsol": -0.05, "RPBE": -0.1}, "at_this_coverage": {"r²SCAN": {"J_m2": -0.01, "percent_of_the_clean_work": -0.4}}, "agreement": "In RPBE it lowers the work of separation of the boundary. In r²SCAN and PBEsol the value is within 0.05 eV of zero. They span 0.05 eV, or 50% of the largest."}, "with_the_guest_left_where_that_cut_finds_it": "the same form"}, "structure": {"about": "The lowest form at the boundary, relaxed in r²SCAN, in Å, from the guest outwards. The boundary is normal to z.", "cell": [[5.363, -7.371, 0.0], [5.363, 7.371, 0.0], [0.0, 0.0, 23.923]], "atoms": "C 0.00 0.00 0.00; Cu 0.00 -1.95 0.07; Cu -1.95 -0.07 0.16; Cu 1.95 -0.07 0.19; Cu 0.00 1.60 -1.14; Cu -0.01 1.56 1.23; Cu 0.00 -0.59 -2.09; Cu 0.00 -0.61 2.25; Cu 1.81 -2.24 -1.81; Cu -1.81 -2.24 -1.81; Cu -1.81 1.13 -2.71; Cu 1.81 1.13 -2.71; Cu 1.82 -2.24 1.94; Cu -1.82 -2.24 1.94; Cu 1.81 1.11 2.81; Cu -1.81 1.11 2.82; Cu 0.00 3.69 0.06; Cu 3.58 1.54 -1.09; Cu -3.58 1.54 -1.09; Cu -1.79 3.33 -1.49; Cu 1.79 3.34 -1.49; Cu 1.79 3.31 1.61; Cu 3.61 -1.91 0.07; Cu -3.62 -1.92 0.07; Cu -1.79 3.31 1.61; Cu -1.80 -3.70 0.07; Cu 1.80 -3.70 0.07; Cu -3.63 1.54 1.23; Cu 3.64 1.54 1.23; Cu 3.58 -0.59 -2.13; Cu -3.59 -0.60 -2.13; Cu 3.60 -0.60 2.27; Cu -3.61 -0.60 2.27; Cu 0.00 -4.05 -1.46; Cu 0.00 2.94 -3.17; Cu 0.00 -4.03 1.60; Cu 0.00 2.91 3.28; Cu 0.00 0.71 -4.37; Cu 0.00 -2.69 -3.54; Cu 1.78 -1.00 -3.96; Cu -1.79 -1.00 -3.96; Cu 0.00 0.70 4.49; Cu 0.00 -2.70 3.69; Cu 1.79 -1.01 4.10; Cu -1.79 -1.01 4.10; Cu 0.00 5.15 -1.81; Cu 0.00 5.12 1.94; Cu 3.58 0.71 -4.39; Cu -3.58 0.71 -4.39; Cu -1.80 2.48 -4.85; Cu 1.79 2.48 -4.85; Cu 1.78 -4.45 -3.15; Cu -1.78 -4.45 -3.15; Cu 3.57 0.71 4.52; Cu 1.78 -4.45 3.29; Cu -1.79 -4.45 3.29; Cu -3.58 0.71 4.52; Cu 1.79 2.46 4.97; Cu -1.79 2.46 4.98; Cu 0.00 -1.42 -5.72; Cu 0.00 -1.43 5.85; Cu 1.79 4.68 -3.57; Cu -1.79 4.68 -3.57; Cu 1.78 4.66 3.70; Cu -1.79 4.66 3.70; Cu 1.78 0.30 -6.12; Cu -1.79 0.30 -6.12; Cu 1.78 -3.15 -5.30; Cu -1.79 -3.15 -5.30; Cu 1.78 0.29 6.26; Cu -1.79 0.29 6.26; Cu 1.78 -3.16 5.43; Cu -1.79 -3.16 5.43; Cu 0.00 4.23 -5.30; Cu 0.00 -6.26 -2.69; Cu -0.01 2.02 -6.54; Cu 0.00 -6.24 2.86; Cu -0.01 4.21 5.43; Cu 0.00 -4.90 -4.84; Cu 3.57 -1.43 -5.73; Cu -3.58 -1.42 -5.73; Cu -0.01 2.02 6.68; Cu 0.00 -4.89 4.98; Cu 3.57 -1.43 5.86; Cu -3.58 -1.43 5.86; Cu 0.00 7.33 0.01; Cu 0.00 6.37 -3.97; Cu 0.00 6.36 4.10; Cu 3.57 2.02 -6.55; Cu -3.58 2.02 -6.55; Cu 3.57 2.02 6.69; Cu -3.58 2.02 6.69; Cu -0.01 -0.13 -7.87; Cu -0.01 -3.60 -7.01; Cu 1.78 -1.84 -7.46; Cu -1.79 -1.84 -7.46; Cu -0.01 -3.60 7.14; Cu -0.01 -0.13 8.01; Cu 1.78 -1.85 7.60; Cu -1.79 -1.85 7.60; Cu 1.78 3.78 -7.01; Cu -1.80 3.77 -7.01; Cu 1.78 3.77 7.14; Cu -1.79 3.77 7.14; Cu 1.78 1.57 -8.29; Cu -1.80 1.57 -8.29; Cu 3.57 -0.13 -7.88; Cu -3.58 -0.13 -7.88; Cu 1.78 1.57 8.42; Cu -1.80 1.57 8.42; Cu 3.57 -0.13 8.01; Cu -3.58 -0.13 8.01; Cu -0.01 5.53 -7.47; Cu -0.01 3.31 -8.69; Cu -0.01 -7.08 -6.12; Cu -0.01 5.52 7.60; Cu -0.01 3.31 8.82; Cu -0.01 -2.24 -9.16; Cu -0.01 -7.08 6.26; Cu -0.01 -2.24 9.30; Cu 1.78 -4.06 -8.69; Cu -1.80 -4.05 -8.69; Cu 1.78 -4.06 8.83; Cu 1.78 -0.54 -9.70; Cu -1.80 -4.06 8.83; Cu -1.80 -0.54 -9.70; Cu 1.78 -0.54 9.84; Cu -1.80 -0.54 9.84; Cu 3.56 -2.24 -9.17; Cu -3.58 -2.24 -9.17; Cu -0.01 1.08 -10.04; Cu -0.01 -5.80 -8.29; Cu 3.57 -2.24 9.30; Cu -3.58 -2.24 9.30; Cu -0.01 -5.80 8.42; Cu -0.01 1.08 10.18; Cu 3.56 1.08 -10.04; Cu -3.59 1.08 -10.04; Cu 3.56 1.08 10.18; Cu -3.59 1.08 10.18; Cu 1.78 2.92 -10.36; Cu -1.80 2.92 -10.36; Cu 1.78 2.92 10.50; Cu -1.80 2.92 10.50; Cu 1.78 -2.67 -10.74; Cu -1.80 -2.67 -10.74; Cu -0.01 -4.45 -10.36; Cu 1.78 -2.67 10.88; Cu -1.80 -2.67 10.88; Cu -0.01 -4.45 10.50; Cu -0.01 4.70 -10.74; Cu -0.01 4.70 10.88; Cu -0.01 6.83 -9.71; Cu -0.01 -1.10 -11.89; Cu -0.01 6.83 9.83; Cu 1.78 0.76 -11.89; Cu -1.80 0.76 -11.89; Cu -0.01 2.56 -11.89; Cu 3.56 -1.10 -11.89; Cu -3.59 -1.10 -11.89; Cu 1.78 -4.81 -11.89; Cu -1.80 -4.81 -11.89; Cu -0.01 -6.62 -11.89"}, "run_times": ["relaxations with the learned potential PET-MAD, which propose the guest's sites, 3 runs (108 to 162 atoms): 87 to 443 s each on 16 vCPUs (AMD EPYC, Intel Xeon).", "r²SCAN relaxation, 11 runs (108 to 163 atoms): 95 to 397 s each on 8 vCPUs (AMD EPYC, Intel Xeon).", "r²SCAN single point, with a search for lower electronic states, in the DFT code, 9 runs (108 to 163 atoms): 354 to 3,675 s each on 16 vCPUs (AMD EPYC, Intel Xeon).", "r²SCAN single point, with a search for lower electronic states, in the DFT code (109 atoms): 40 s on one H100.", "r²SCAN single point, with a search for lower electronic states, in the DFT code, 3 runs (108 to 162 atoms): 35 to 83 s each on one H200.", "PBEsol stresses of the perfect crystal, for its lattice, in the DFT code (1 atoms): 4 s on 16 vCPUs (AMD EPYC).", "PBEsol single point, with a search for lower electronic states, in the DFT code, 2 runs (108 to 109 atoms): 428 to 594 s each on 8 vCPUs (AMD EPYC).", "RPBE stresses of the perfect crystal, for its lattice, in the DFT code (1 atoms): 5 s on 16 vCPUs (AMD EPYC).", "RPBE single point, with a search for lower electronic states, in the DFT code, 2 runs (108 to 109 atoms): 426 to 596 s each on 8 vCPUs (AMD EPYC).", "PBEsol single point, with a search for lower electronic states, in the DFT code, 4 runs (162 to 163 atoms): 681 to 2,171 s each on 16 vCPUs (AMD EPYC, Intel Xeon).", "RPBE single point, with a search for lower electronic states, in the DFT code, 4 runs (162 to 163 atoms): 580 to 1,098 s each on 16 vCPUs (AMD EPYC, Intel Xeon).", "r²SCAN relaxation (162 atoms): 13 s on one H200.", "r²SCAN relaxation, 4 runs (162 to 163 atoms): 294 to 396 s each on 16 vCPUs (AMD EPYC, Intel Xeon)."]}